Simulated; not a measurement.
{"subject": "a clean grain boundary", "material": "CoSi2 (fluorite)", "boundary": "Σ5 (001) twist boundary", "method": "Plane-wave PAW DFT in our DFT code, at 0 K, without vibrations or spin–orbit coupling. The cell is a periodic bicrystal of 165 atoms, with two equivalent boundaries about 15 Å apart. r²SCAN relaxed its atoms (to 0.01 eV/Å, from a shaken start in place of the program's test for saddles) and its third vector, with the other two held at r²SCAN's bulk lattice. The boundary's energy is the bicrystal's excess over the perfect crystal, on the same k-points in the plane. The work of separation is the energy to part one boundary into two faces in the same repeat, so it has no plastic work and no larger reconstruction. The faces are as the cut leaves them, and may keep part of the boundary. They may also be rough, or rebuild within that repeat as they relax. r²SCAN relaxed the faces on a coarser mesh, and their energy is on the bicrystal's. The values in PBEsol and RPBE are single points on r²SCAN's structures, scaled evenly to each method's own bulk volume. The bicrystal's mesh has 50 k-points, a Gaussian smearing of 0.15 eV is extrapolated to none, and the smooth cutoff's middle is 510 eV in r²SCAN, 450 eV in PBEsol and 450 eV in RPBE. The search for lower electronic states was on for these energies.", "search": "Potentials only proposed the structures. 632 trials, many with annealing, varied the grains' slide and the boundary's number of atoms, in one coincidence cell alone, at the crystal's own composition. Most ran on the learned potential NEP89, and the learned potential PET-MAD ranked the best. The first two searches, which were independent, ended on the same energy. r²SCAN relaxed 3 candidates, and this is the lowest that ended soundly, or the simplest within 0.003 J/m² plus 0.7% of it. The cut is the weakest that the potential found in 377 trials. It tried flat and wavy cuts, and others from annealing which side each atom goes to, on a fitted count of broken bonds.", "lab_check": "Our energies of conducting compounds' boundaries have no lab check, as we found no usable measurement.", "our_tests": "These are of samples from all our crystals. Of 62 boundaries searched again, about three times as long and from other seeds, 4 fell by 3 to 5% in energy and no other by over 1%. In 30, grains 1.7 times as thick changed the energy by 1.3% on average (at most 6.5%), and the excess volume by 0.03 Å (10% of its mean). Relaxing 13 again, with no symmetry and the program's own tolerances and test for saddles, left 12 within 0.5%, while one grain of the other transformed. On six, VASP's r²SCAN was within 3% of our DFT code's in the work of separation, and in the energy within 4%, or 0.003 J/m² for a twin of 0.02.", "doubts": ["Its work of separation is an upper bound, as a larger repeat or a further search may find a weaker cut.", "Some of these results are doubtful; see the notes after them."], "geometry": {"disorientation_deg": 36.9, "lower_grain's_directions": {"x": "[310]", "y": "[-130]"}, "r²SCAN_lattice_constants_A": [5.316, 5.316, 5.316], "in_series": ["twist on (001), at 36.9° (the twist angle)"]}, "boundary_energy_J_m2": {"r²SCAN": 1.318, "PBEsol": 1.176, "RPBE": 1.072}, "work_of_separation_J_m2": {"r²SCAN": 3.55, "PBEsol": 3.8, "RPBE": 2.83}, "agreement": "The methods agree on the sign of the boundary's energy, and span 19% of r²SCAN's value. The methods agree on the sign of the work of separation, and span 27% of r²SCAN's value.", "r²SCAN_plain_faces": {"about": "r²SCAN relaxed the perfect crystal's slab, 14 Å thick or more and in its smallest repeat, at the flat cut on this plane that the potential found weakest. Where the grains' planes differ, it's the mean of their two slabs. The work to those faces is the work of that cleaving less the boundary's energy.", "work_of_cleaving_the_perfect_crystal_J_m2": 5.22, "work_of_separation_to_those_faces_J_m2": 3.9}, "r²SCAN_form": {"about": "A bond joins unlike atoms within 2.88 Å, so any between like atoms go uncounted. An atom is disturbed if its nearest shells, of twelve or more atoms, lie, as a root mean square, over a tenth of the shortest bond from their places in either grain. A hole's radius is the distance from its middle to the nearest nucleus. Counts are for one boundary.", "excess_volume_A3_per_A2": 0.16, "repeat_in_coincidence_cells": 1, "repeat's_area_A2": 70.6, "the_boundary's_plane_is": "no mirror or glide plane", "disturbed_atoms_per_nm2": 49.5, "net_bonds_missing_per_nm2": 2.8, "bonds_cut_in_separation_per_nm2": 24.1, "shortest_distances_A": {"bicrystal": {"Co–Co": 2.57, "Co–Si": 2.16, "Si–Si": 2.45}, "bulk": {"Co–Co": 3.76, "Co–Si": 2.3, "Si–Si": 2.66}}, "roomiest_hole's_radius_A": {"bicrystal": 2.35, "bulk": 2.3}}, "r²SCAN_sites": {"about": "The 12 most disturbed of the boundary's unlike sites, and then the bulk's.", "columns": ["element", "height_over_the_boundary_A", "in_each_repeat", "bonds", "shortest_bond_A", "mean_bond_A", "voronoi_volume_A3", "bader_charge_e"], "rows": [["Co", 0.15, 1, 8, 2.21, 2.37, 11.1, -1.01], ["Co", 0.14, 1, 8, 2.24, 2.36, 11.1, -0.98], ["Co", 0.11, 1, 8, 2.24, 2.4, 11.2, -0.62], ["Co", 0.1, 1, 8, 2.19, 2.41, 11.1, -0.85], ["Co", 0.25, 1, 6, 2.16, 2.27, 11.3, -0.91], ["Si", -1.17, 1, 3, 2.2, 2.25, 14.6, 0.33], ["Si", -1.39, 1, 4, 2.16, 2.23, 13.5, 0.66], ["Si", 1.66, 1, 4, 2.17, 2.24, 13.9, 0.6], ["Si", -1.35, 1, 3, 2.25, 2.28, 14.2, 0.43], ["Si", 1.36, 1, 3, 2.27, 2.34, 15.7, 0.35], ["Si", 1.45, 1, 4, 2.25, 2.31, 14.4, 0.48], ["Si", -1.3, 1, 4, 2.22, 2.29, 14.6, 0.5], ["Co", "bulk", null, 8, 2.3, 2.3, 10.6, -1.16], ["Si", "bulk", null, 4, 2.3, 2.3, 13.5, 0.58]]}, "r²SCAN_other_forms": [{"repeat_in_coincidence_cells": 1, "boundary_energy_J_m2": 1.357, "excess_volume_A3_per_A2": 0.05}, {"repeat_in_coincidence_cells": 1, "boundary_energy_J_m2": 1.456, "excess_volume_A3_per_A2": 0.33}], "r²SCAN_structure": {"about": "The relaxed bicrystal, in Cartesian Å. One boundary lies at z = 14.77, and the other at about -1.", "cell": [[8.405, 0.0, 0.0], [0.0, 8.405, 0.0], [2.374, -1.096, 29.545]], "atoms": ["Si 0.82 2.52 0.07", "Si 5.06 6.68 0.13", "Si 2.79 7.61 0.15", "Si 1.87 4.89 0.15", "Si 8.23 0.09 0.28", "Si 6.68 3.30 0.32", "Si 5.74 0.81 0.33", "Si 4.30 4.19 0.35", "Si 3.46 1.69 0.36", "Si 7.40 5.89 0.37", "Co 8.47 4.18 1.40", "Co 1.69 0.78 1.43", "Co 3.35 5.94 1.47", "Co 6.68 7.55 1.55", "Co 5.05 2.53 1.74", "Si 0.86 2.50 2.82", "Si 1.68 5.06 2.83", "Si 8.41 0.00 2.87", "Si 7.58 5.86 2.88", "Si 2.51 7.56 2.90", "Si 6.81 3.38 2.90", "Si 5.02 6.72 2.91", "Si 4.17 4.26 2.91", "Si 3.29 1.66 2.92", "Si 5.90 0.81 2.95", "Co 2.49 3.38 4.19", "Co 5.89 5.03 4.20", "Co 0.83 6.72 4.20", "Co 7.61 1.68 4.20", "Co 4.18 0.00 4.23", "Si 4.20 4.20 5.54", "Si 5.89 0.85 5.54", "Si 1.68 5.05 5.54", "Si 3.35 1.70 5.55", "Si 5.05 6.71 5.55", "Si 6.73 3.36 5.55", "Si 8.41 -0.01 5.55", "Si 7.56 5.88 5.55", "Si 2.50 7.55 5.55", "Si 0.85 2.53 5.56", "Co 3.37 5.88 6.87", "Co 6.72 7.57 6.87", "Co 8.40 4.20 6.88", "Co 5.04 2.53 6.88", "Co 1.68 0.84 6.88", "Si 7.56 5.88 8.19", "Si 5.90 0.85 8.20", "Si 8.40 0.01 8.20", "Si 0.84 2.52 8.20", "Si 3.36 1.69 8.20", "Si 1.68 5.05 8.21", "Si 5.05 6.71 8.21", "Si 6.73 3.35 8.21", "Si 2.51 7.55 8.21", "Si 4.21 4.21 8.21", "Co 4.22 0.00 9.52", "Co 0.79 6.72 9.55", "Co 2.51 3.37 9.56", "Co 7.57 1.68 9.56", "Co 5.92 5.03 9.56", "Si 2.50 7.60 10.80", "Si 5.11 6.75 10.83", "Si 4.24 4.14 10.84", "Si 3.39 1.69 10.84", "Si 1.59 5.02 10.86", "Si 5.90 0.85 10.86", "Si 9.23 2.54 10.87", "Si 8.40 0.00 10.88", "Si 6.73 3.35 10.92", "Si 7.55 5.90 10.94", "Co 3.36 5.87 12.02", "Co 1.72 0.85 12.21", "Co 5.05 2.46 12.28", "Co 6.72 7.62 12.32", "Co 8.34 4.22 12.35", "Si 9.41 2.52 13.39", "Si 4.95 6.71 13.39", "Si 4.10 4.21 13.41", "Si 2.67 7.60 13.43", "Si 1.73 5.10 13.44", "Si 8.58 -0.09 13.47", "Si 6.54 3.51 13.60", "Si 5.62 0.80 13.60", "Si 3.34 1.72 13.62", "Si 7.58 5.88 13.68", "Co 2.52 3.45 14.87", "Co 6.85 7.83 14.88", "Co 1.21 6.76 14.91", "Co 5.45 5.19 14.93", "Co 8.29 3.36 15.02", "Si 5.10 0.63 16.13", "Si 3.29 5.81 16.15", "Si 7.50 1.50 16.18", "Si 4.34 3.45 16.23", "Si 2.34 -0.20 16.30", "Si 9.13 5.01 16.40", "Si 1.43 2.38 16.44", "Si 6.74 4.10 16.48", "Si 5.88 6.60 16.57", "Si 8.27 7.40 16.59", "Co 2.52 4.11 17.48", "Co 5.78 2.30 17.51", "Co 4.09 7.52 17.53", "Co 9.16 0.73 17.66", "Co 7.49 5.74 17.91", "Si 4.13 3.21 18.91", "Si 3.30 5.77 18.92", "Si 1.65 2.43 18.97", "Si 7.46 1.55 18.97", "Si 4.95 0.73 18.98", "Si 2.45 -0.12 18.99", "Si 9.28 4.88 19.00", "Si 6.59 3.96 19.00", "Si 5.72 6.64 19.05", "Si 8.36 7.49 19.09", "Co 4.94 4.89 20.28", "Co 8.34 3.23 20.29", "Co 3.29 1.57 20.32", "Co 1.65 6.58 20.32", "Co 6.63 -0.11 20.33", "Si 6.65 4.08 21.63", "Si 2.45 -0.11 21.64", "Si 7.48 1.57 21.64", "Si 5.81 6.57 21.64", "Si 9.17 4.91 21.64", "Si 10.01 2.40 21.65", "Si 4.96 0.74 21.66", "Si 3.30 5.74 21.66", "Si 8.33 7.42 21.66", "Si 4.13 3.23 21.66", "Co 4.15 7.42 22.97", "Co 7.49 5.73 22.98", "Co 9.13 0.73 22.98", "Co 2.44 4.08 23.01", "Co 5.84 2.42 23.02", "Si 2.41 -0.18 24.20", "Si 5.06 0.67 24.25", "Si 4.19 3.35 24.29", "Si 9.90 2.43 24.30", "Si 8.33 7.43 24.31", "Si 5.83 6.58 24.31", "Si 3.32 5.76 24.33", "Si 9.13 4.88 24.33", "Si 7.48 1.54 24.38", "Si 6.65 4.10 24.38", "Co 3.29 1.57 25.39", "Co 10.02 6.58 25.63", "Co 6.69 -0.21 25.76", "Co 5.00 5.01 25.79", "Co 8.26 3.20 25.82", "Si 2.51 -0.09 26.71", "Si 4.90 0.71 26.73", "Si 4.04 3.21 26.82", "Si 9.35 4.93 26.86", "Si 10.05 2.30 26.90", "Si 8.43 -0.89 27.00", "Si 6.44 3.86 27.07", "Si 3.28 5.81 27.11", "Si 7.48 1.50 27.14", "Si 5.68 6.68 27.16", "Co 2.49 3.95 28.27", "Co 5.33 2.12 28.37", "Co 9.57 0.55 28.38", "Co 3.93 -0.52 28.42", "Co 8.26 3.86 28.43"]}, "notes_on_the_results": {"doubts": ["So one of another composition may be lower.", "Few or none of the search's random starts led straight to this form, so a lower one may well exist.", "In r²SCAN and RPBE the cleaved cell is spin-polarised."]}, "run_times": ["search for the boundary's low forms, on the learned potential NEP89 (in LAMMPS) and the learned potential PET-MAD, 2 runs: 651 to 687 s each on 16 vCPUs (AMD EPYC).", "r²SCAN relaxation of the bulk, in our DFT code (3 atoms): 19 s on 16 vCPUs (AMD EPYC).", "r²SCAN relaxation of one form of the boundary, with single points of it and of the perfect crystal, in our DFT code, 3 runs (144 to 165 atoms): 247 to 544 s each on 32 vCPUs (AMD EPYC).", "r²SCAN single points of the bicrystal and the perfect crystal, in our DFT code, 3 runs (144 to 165 atoms): 618 to 1,203 s each on 32 vCPUs (AMD EPYC, AMD EPYC 9755).", "search for the weakest cut, on the learned potential PET-MAD (165 atoms): 362 s on 16 vCPUs (AMD EPYC).", "r²SCAN relaxation and single point of the cleaved cell, in our DFT code, 2 runs (165 atoms): 7,339 to 10,657 s each on 32 vCPUs (AMD EPYC).", "search for the weakest cut, by annealing on broken bonds and then on the learned potential PET-MAD (165 atoms): 343 s on 16 vCPUs (Intel Xeon).", "r²SCAN relaxation and single point of the cleaved cell, in our DFT code (165 atoms): 197 s on one H100.", "PBEsol relaxation of the bulk, in our DFT code (3 atoms): 15 s on 16 vCPUs (AMD EPYC).", "PBEsol single points of the bicrystal and the perfect crystal, in our DFT code (165 atoms): 1,668 s on 32 vCPUs (Intel Xeon).", "PBEsol single point of the cleaved cell, in our DFT code (165 atoms): 34 s on one H100.", "RPBE relaxation of the bulk, in our DFT code (3 atoms): 15 s on 16 vCPUs (AMD EPYC).", "RPBE single points of the bicrystal and the perfect crystal, in our DFT code (165 atoms): 1,221 s on 32 vCPUs (Intel Xeon).", "RPBE single point of the cleaved cell, in our DFT code (165 atoms): 40 s on one H100.", "search for the perfect crystal's weakest flat cut, on the learned potential PET-MAD (18 atoms): 29 s on 8 vCPUs (AMD EPYC).", "r²SCAN relaxation and single point of the cleaved cell, in our DFT code (18 atoms): 287 s on 8 vCPUs (Intel Xeon)."]}